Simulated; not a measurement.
{"subject": "Diffusion of Ti along the Σ11 (332)[1-10] symmetric tilt boundary of Al (fcc)", "series": ["Solutes and the host's own atoms diffusing along the Σ11 (332)[1-10] symmetric tilt boundary of Al (fcc), in which the moving element changes", "Diffusion of Ti along grain boundaries of Al (fcc), in which the boundary changes", "Diffusion of Ti along the Σ11 (332)[1-10] symmetric tilt boundary of metals, in which the host changes"], "method": "Plane-wave PAW r²SCAN, at a cutoff of 360 eV, with no spin–orbit coupling, zero-point energy, tunnelling or entropy. The periodic cell has 204 sites and one defect, 8.5 Å from its images. Its size is fixed, as are the atoms at its second boundary, 14.8 Å away. The perfect crystal's cell has 108 sites, and meshes that are about as dense. The perfect crystal's lowest form was also relaxed in r²SCAN in a cell of 256 sites. That changes its lowest energy by -0.12 eV in r²SCAN, and the segregation energies count from there. PBEsol and RPBE take r²SCAN's change. The perfect crystal's barriers are still the smaller cell's. A learned potential proposed the defect's forms and the hops between them, some of several atoms at once, within about 4.5 Å of the boundary. An optimiser of ours then relaxed on r²SCAN's forces the forms that might be lowest, and the forms and saddles of the lowest routes, aiming at 0.03 eV/Å, on 3 k-points and with a Gaussian smearing of 0.25 eV. Those runs had no spin. It passed by those of the host's hops that the potential, corrected by the case's DFT results, put about 0.3 eV or more under their route's top. Hops in which atoms pass from site to site in a ring round the cell were left out. Each relaxed hop was traced from end to end, in steps that move no atom by more than about 1 Å, so a short one may have no points but its ends and its top. No frequencies were calculated. Each energy is a single point on 17 k-points, with a search for lower electronic states, extrapolated from a smearing of 0.15 eV. There the program solves a few k-points and interpolates to the rest, and the search's trials take a coarser mesh. The other methods are such single points on r²SCAN's deciding structures, on 17 k-points, scaled to their own volume of Al: PBEsol (330 eV, lengths × 1.0048) and RPBE (330 eV, lengths × 1.0177). Lengths, charges and moments are r²SCAN's. A route is a chain of hops that carries Ti on without end, at least partly along the named direction, and its migration barrier is its highest point over that defect's lowest form. A guest and its vacancy or extra atom travel together, within about half the cell's width, so routes on which they part are left out. Each activation energy counts from the lowest state in its own cell, so where the boundary binds the mover it can have a higher one than the crystal and still carry more. An activation energy adds the cost of forming that defect from the lowest state of Ti in the same cell, with the host's atoms taken from or given to the perfect crystal.", "known_errors": "In random cases without a gap, a second search, twice as hard and on another potential, changed the easiest direction's value by 0.03 eV on average (2% of the mean value), and by over 0.1 eV in 4 of 32, and the other direction's by 0.02 eV on average (1% of the mean value), and by over 0.1 eV in 3 of 32. In tests, mostly of metals' grain boundaries, a new search in a cell of about twice the area changed the easiest direction's value by 0.15 eV on average (8% of the mean value), and by over 0.1 eV in 7 of 12, and the other direction's by 0.13 eV on average (6% of the mean value), and by over 0.1 eV in 3 of 11. One ordered boundary or interface at 0 K isn't a real one, which is more disordered and has many routes. Ti in Al still feels its images in these cells. ", "lab_check": "This sort missed its lab check, of activation energies in metals. Differences between guests in one metal were off by 0.41 eV, or 148% of their measured size. Differences between metals' self-diffusion were off by 0.50 eV, or 54% of their measured size. Most guests' measurements are of the triple product, which includes segregation, and were compared with the route's top over the guest in the perfect crystal. The median of three of our higher-energy boundaries stood for a polycrystal. Each was taken in its easiest direction, though a real polycrystal needs the harder ones too.", "clean_boundary": {"method": "r²SCAN", "crystal": "fcc", "sigma": 11, "disorientation_deg": 50.48, "energy_J_m2": 0.542, "excess_volume_A": 0.36, "work_of_separation_J_m2": 1.48, "roomiest_hole_radius_A": 2.29, "roomiest_hole_radius_in_the_bulk_A": 2.0, "repeat_in_coincidence_cells": 1, "found_by": "A search of 1,744 trials on interatomic potentials, ranked by the learned PET-MAD, varied the grains' slide, the boundary's number of atoms and its repeat, at the crystal's composition. r²SCAN relaxed the lowest candidates, and this is the lowest of those that ended soundly, or the simplest that ties with it."}, "doubts": ["Some of these results are doubtful; see the notes after them."], "in_the_perfect_crystal": [{"defect": "Ti on a site", "searched": {"PET-MAD": {"starts": 5, "forms": 1}, "r²SCAN": {"forms": 1}}, "forms": [{"form": "A", "Ti": {"neighbours_A": {"Al": [2.8, 2.8, 2.8, 2.8, 2.8, 2.8, 2.8, 2.8, 2.8, 2.8, 2.81, 2.81]}, "next_atom_beyond_those_A": 4.01, "Voronoi_volume_A3": 15.6, "from_the_nearest_Al_site_A": 0.0}, "over_the_lowest_form_eV": {"r²SCAN": 0.0}}], "lowest_form_over_the_lowest_state_of_Ti_here_eV": {"r²SCAN": 0.0, "PBEsol": 0.0, "RPBE": 0.0}}, {"defect": "Ti in place of Al, with one Al vacancy", "searched": {"PET-MAD": {"starts": 20, "forms": 5, "paths": 15}, "r²SCAN": {"forms": 4, "paths": 1}}, "forms": [{"form": "A", "Ti": {"neighbours_A": {"Al": [2.79, 2.79, 2.8, 2.8, 2.8, 2.8, 2.8, 2.8, 2.82, 2.82, 2.82, 2.82]}, "next_atom_beyond_those_A": 3.99, "Voronoi_volume_A3": 15.6, "from_the_nearest_Al_site_A": 0.03}, "emptiest_Al_site_before_it_was_emptied": {"neighbours_A": {"Al": [2.82, 2.82, 2.82, 2.82, 2.82, 2.82, 2.82, 2.82, 2.82, 2.82, 2.82, 2.82]}, "next_atom_beyond_those_A": 3.99, "Voronoi_volume_A3": 15.9}, "nearest_atom_to_that_site_now_A": 2.77, "Ti_to_that_A": 3.96, "over_the_lowest_form_eV": {"r²SCAN": 0.0}}, {"form": "B", "Ti": {"neighbours_A": {"Al": [2.79, 2.79, 2.79, 2.79, 2.79, 2.8, 2.8, 2.8, 2.8, 2.8, 2.8]}, "next_atom_beyond_those_A": 3.94, "Voronoi_volume_A3": 16.6, "from_the_nearest_Al_site_A": 0.0}, "emptiest_Al_site_before_it_was_emptied": {"neighbours_A": {"Al": [2.82, 2.82, 2.82, 2.82, 2.82, 2.82, 2.82, 2.82, 2.82, 2.82, 2.82, 2.82]}, "next_atom_beyond_those_A": 3.99, "Voronoi_volume_A3": 15.9}, "nearest_atom_to_that_site_now_A": 2.75, "Ti_to_that_A": 2.83, "over_the_lowest_form_eV": {"r²SCAN": 0.34}}], "lowest_form_over_the_lowest_state_of_Ti_here_eV": {"r²SCAN": 0.64, "PBEsol": 0.69, "RPBE": 0.57}, "main_hops": [{"hop": 1, "between_forms": ["B", "B"], "atoms_that_move_A": [["Ti", 2.83]], "Ti_at_the_top": {"neighbours_A": {"Al": [2.62, 2.62, 2.62, 2.62, 3.01, 3.01, 3.01, 3.02]}, "next_atom_beyond_those_A": 3.66, "Voronoi_volume_A3": 19.8}, "top_over_its_two_ends_eV": {"r²SCAN": [1.34, 1.34]}, "top_over_the_lowest_form_eV": {"r²SCAN": 1.68}}], "lowest_route_in_any_direction": {"hops_in_a_repeat": 4, "repeat_A": 2.83, "highest_hop": 1, "migration_barrier_eV": {"r²SCAN": 1.68, "PBEsol": 1.58, "RPBE": 1.48}}}, {"defect": "Ti as an interstitial, or on a site beside an interstitial Al atom", "not_calculated": "The learned potential put this defect's forms, and any routes that it found, over 1 eV above another's."}], "at_the_boundary": [{"defect": "Ti on a site", "searched": {"PET-MAD": {"starts": 26, "forms": 10}, "r²SCAN": {"forms": 5}}, "forms": [{"form": "A", "Ti": {"height_A": 1.64, "neighbours_A": {"Al": [2.71, 2.71, 2.79, 2.8, 2.8, 2.81, 2.81, 2.82, 2.83, 2.85, 2.85, 2.9]}, "next_atom_beyond_those_A": 4.01, "Voronoi_volume_A3": 15.6, "from_the_nearest_Al_site_A": 0.06}, "over_the_lowest_form_eV": {"r²SCAN": 0.0}}, {"form": "B", "Ti": {"height_A": 3.37, "neighbours_A": {"Al": [2.75, 2.75, 2.78, 2.78, 2.78, 2.79, 2.8, 2.81, 2.81, 2.82, 2.82, 2.92]}, "next_atom_beyond_those_A": 3.98, "Voronoi_volume_A3": 15.5, "from_the_nearest_Al_site_A": 0.07}, "over_the_lowest_form_eV": {"r²SCAN": 0.06}}], "lowest_form_over_the_lowest_state_of_Ti_here_eV": {"r²SCAN": 0.0, "PBEsol": 0.0, "RPBE": 0.0}}, {"defect": "Ti in place of Al, with one Al vacancy", "searched": {"PET-MAD": {"starts": 232, "forms": 220, "paths": 235}, "r²SCAN": {"forms": 17, "paths": 7, "further_tops_looked_at": 5}}, "forms": [{"form": "A", "Ti": {"height_A": 0.63, "neighbours_A": {"Al": [2.77, 2.77, 2.78, 2.8, 2.81, 2.82, 2.85, 2.88, 2.88, 2.9, 2.9, 2.9]}, "next_atom_beyond_those_A": 4.08, "Voronoi_volume_A3": 16.3, "from_the_nearest_Al_site_A": 0.05}, "emptiest_Al_site_before_it_was_emptied": {"height_A": 0.59, "neighbours_A": {"Al": [2.66, 2.69, 2.72, 2.72, 2.75, 2.75, 2.8, 2.8, 2.82, 2.82]}, "next_atom_beyond_those_A": 3.77, "Voronoi_volume_A3": 16.3}, "nearest_atom_to_that_site_now_A": 2.43, "Ti_to_that_A": 4.56, "over_the_lowest_form_eV": {"r²SCAN": 0.0}}, {"form": "B", "Ti": {"height_A": 3.76, "neighbours_A": {"Al": [2.77, 2.79, 2.8, 2.8, 2.8, 2.81, 2.81, 2.81, 2.82, 2.82, 2.82, 2.83]}, "next_atom_beyond_those_A": 3.99, "Voronoi_volume_A3": 15.6, "from_the_nearest_Al_site_A": 0.12}, "emptiest_Al_site_before_it_was_emptied": {"height_A": 0.59, "neighbours_A": {"Al": [2.66, 2.69, 2.72, 2.72, 2.75, 2.75, 2.8, 2.8, 2.82, 2.82]}, "next_atom_beyond_those_A": 3.77, "Voronoi_volume_A3": 16.3}, "nearest_atom_to_that_site_now_A": 1.67, "Ti_to_that_A": 5.19, "host_atoms_well_off_their_sites": 1, "over_the_lowest_form_eV": {"r²SCAN": 0.01}}, {"form": "C", "Ti": {"height_A": 0.64, "neighbours_A": {"Al": [2.77, 2.78, 2.78, 2.78, 2.82, 2.83, 2.87, 2.87, 2.87, 2.9, 2.9, 2.92]}, "next_atom_beyond_those_A": 4.07, "Voronoi_volume_A3": 16.3, "from_the_nearest_Al_site_A": 0.03}, "emptiest_Al_site_before_it_was_emptied": {"height_A": 0.59, "neighbours_A": {"Al": [2.66, 2.69, 2.72, 2.72, 2.75, 2.75, 2.8, 2.8, 2.82, 2.82]}, "next_atom_beyond_those_A": 3.77, "Voronoi_volume_A3": 16.3}, "nearest_atom_to_that_site_now_A": 2.51, "Ti_to_that_A": 6.08, "over_the_lowest_form_eV": {"r²SCAN": 0.02}}, {"form": "D", "Ti": {"height_A": 2.51, "neighbours_A": {"Al": [2.68, 2.76, 2.76, 2.78, 2.78, 2.79, 2.8, 2.81, 2.81, 2.86, 2.92]}, "next_atom_beyond_those_A": 3.93, "Voronoi_volume_A3": 16.1, "from_the_nearest_Al_site_A": 0.09}, "emptiest_Al_site_before_it_was_emptied": {"height_A": 0.59, "neighbours_A": {"Al": [2.66, 2.69, 2.72, 2.72, 2.75, 2.75, 2.8, 2.8, 2.82, 2.82]}, "next_atom_beyond_those_A": 3.77, "Voronoi_volume_A3": 16.3}, "nearest_atom_to_that_site_now_A": 1.6, "Ti_to_that_A": 2.64, "host_atoms_well_off_their_sites": 1, "over_the_lowest_form_eV": {"r²SCAN": 0.4}}, {"form": "E", "Ti": {"height_A": 0.69, "neighbours_A": {"Al": [2.75, 2.76, 2.76, 2.78, 2.8, 2.84, 2.86, 2.87, 2.88, 2.9, 2.9]}, "next_atom_beyond_those_A": 4.08, "Voronoi_volume_A3": 17.7, "from_the_nearest_Al_site_A": 0.06}, "emptiest_Al_site_before_it_was_emptied": {"height_A": 1.85, "neighbours_A": {"Al": [2.81, 2.81, 2.82, 2.82, 2.83, 2.83, 2.93, 2.93, 2.97, 2.97, 3.01]}, "next_atom_beyond_those_A": 3.54, "Voronoi_volume_A3": 18.0}, "nearest_atom_to_that_site_now_A": 2.7, "Ti_to_that_A": 2.99, "over_the_lowest_form_eV": {"r²SCAN": 0.58}}, {"form": "F", "Ti": {"height_A": 1.8, "neighbours_A": {"Al": [2.79, 2.8, 2.82, 2.82, 2.83, 2.84, 2.9, 2.94, 2.95, 2.99, 3.25]}, "next_atom_beyond_those_A": 3.64, "Voronoi_volume_A3": 18.6, "from_the_nearest_Al_site_A": 0.11}, "emptiest_Al_site_before_it_was_emptied": {"height_A": 0.63, "neighbours_A": {"Al": [2.78, 2.78, 2.8, 2.8, 2.82, 2.82, 2.93, 2.93, 2.94, 2.96, 2.96, 3.01]}, "next_atom_beyond_those_A": 4.07, "Voronoi_volume_A3": 17.0}, "nearest_atom_to_that_site_now_A": 2.62, "Ti_to_that_A": 2.93, "over_the_lowest_form_eV": {"r²SCAN": 0.7}}, {"form": "G", "Ti": {"height_A": 0.49, "neighbours_A": {"Al": [2.61, 2.62, 2.63, 2.66, 2.72, 2.73, 2.75, 2.77, 2.87, 3.07, 3.18]}, "next_atom_beyond_those_A": 3.74, "Voronoi_volume_A3": 15.4, "from_the_nearest_Al_site_A": 0.45}, "emptiest_Al_site_before_it_was_emptied": {"height_A": 2.56, "neighbours_A": {"Al": [2.72, 2.72, 2.77, 2.77, 2.81, 2.81, 2.81, 2.82, 2.82, 2.91, 2.91]}, "next_atom_beyond_those_A": 3.88, "Voronoi_volume_A3": 16.6}, "nearest_atom_to_that_site_now_A": 1.59, "Ti_to_that_A": 3.02, "host_atoms_well_off_their_sites": 1, "over_the_lowest_form_eV": {"r²SCAN": 0.93}}], "lowest_form_over_the_lowest_state_of_Ti_here_eV": {"r²SCAN": 0.52, "PBEsol": 0.44, "RPBE": 0.4}, "main_hops": [{"hop": 1, "between_forms": ["G", "D"], "atoms_that_move_A": [["Ti", 2.93], ["Al", 1.29], ["Al", 1.24]], "Ti_at_the_top": {"height_A": 1.0, "neighbours_A": {"Al": [2.68, 2.7, 2.74, 2.79, 2.82, 2.88, 3.03, 3.03, 3.12, 3.17]}, "next_atom_beyond_those_A": 3.43, "Voronoi_volume_A3": 19.2}, "top_over_its_two_ends_eV": {"r²SCAN": [0.25, 0.78]}, "top_over_the_lowest_form_eV": {"r²SCAN": 1.18}}, {"hop": 2, "between_forms": ["one that isn't listed", "one that isn't listed"], "atoms_that_move_A": [["Ti", 2.78]], "Ti_at_the_top": {"height_A": 1.55, "neighbours_A": {"Al": [2.63, 2.7, 2.83, 2.86, 2.92, 2.93, 3.06, 3.24]}, "next_atom_beyond_those_A": 3.34, "Voronoi_volume_A3": 21.4, "moment_muB": 0.5}, "top_over_the_lowest_form_eV": {"r²SCAN": 1.59}}, {"hop": 3, "between_forms": ["E", "F"], "atoms_that_move_A": [["Ti", 2.98]], "Ti_at_the_top": {"height_A": 0.54, "neighbours_A": {"Al": [2.71, 2.74, 2.75, 2.78, 2.95, 3.0, 3.04, 3.17]}, "next_atom_beyond_those_A": 3.51, "Voronoi_volume_A3": 21.5}, "top_over_its_two_ends_eV": {"r²SCAN": [1.02, 0.9]}, "top_over_the_lowest_form_eV": {"r²SCAN": 1.6}}], "lowest_route_along_[1-10]": {"hops_in_a_repeat": 7, "repeat_A": {"[1-10]": 2.82, "[11-3]": 0.0}, "highest_hop": 1, "migration_barrier_eV": {"r²SCAN": 1.18, "PBEsol": 1.15, "RPBE": 1.05}}, "lowest_route_along_[11-3]": {"hops_in_a_repeat": 26, "repeat_A": {"[1-10]": 0.0, "[11-3]": 13.25}, "highest_hop": 3, "migration_barrier_eV": {"r²SCAN": 1.6, "PBEsol": 1.69, "RPBE": 1.49}}}, {"defect": "Ti as an interstitial, or on a site beside an interstitial Al atom", "searched": {"PET-MAD": {"starts": 169, "forms": 68, "paths": 1138}, "r²SCAN": {"forms": 13, "paths": 4, "further_tops_looked_at": 6}}, "forms": [{"form": "A", "Ti": {"height_A": 1.66, "neighbours_A": {"Al": [2.72, 2.73, 2.77, 2.8, 2.81, 2.81, 2.81, 2.81, 2.82, 2.83, 2.85, 2.91]}, "next_atom_beyond_those_A": 3.99, "Voronoi_volume_A3": 15.6, "from_the_nearest_Al_site_A": 0.05}, "Al_atom_farthest_off_a_site": {"height_A": 0.54, "neighbours_A": {"Al": [2.53, 2.57, 2.57, 2.57, 2.63, 2.64, 2.68, 2.69]}, "next_atom_beyond_those_A": 3.53, "Voronoi_volume_A3": 15.4, "from_the_nearest_Al_site_A": 2.25}, "Ti_to_that_A": 4.92, "host_atoms_well_off_their_sites": 1, "over_the_lowest_form_eV": {"r²SCAN": 0.0}}, {"form": "B", "Ti": {"height_A": 0.69, "neighbours_A": {"Al": [2.57, 2.77, 2.78, 2.82, 2.83, 2.88, 2.88, 2.91, 2.91, 2.96, 2.97, 3.09, 3.09]}, "next_atom_beyond_those_A": 4.11, "Voronoi_volume_A3": 16.3, "from_the_nearest_Al_site_A": 0.07}, "Al_atom_farthest_off_a_site": {"height_A": 0.58, "neighbours_A": {"Al": [2.48, 2.55, 2.55, 2.6, 2.6, 2.63, 2.64], "Ti": [2.57]}, "next_atom_beyond_those_A": 3.47, "Voronoi_volume_A3": 14.7, "from_the_nearest_Al_site_A": 2.12}, "Ti_to_that_A": 2.57, "host_atoms_well_off_their_sites": 1, "over_the_lowest_form_eV": {"r²SCAN": 0.06}}, {"form": "C", "Ti": {"height_A": 1.68, "neighbours_A": {"Al": [2.73, 2.74, 2.78, 2.78, 2.79, 2.8, 2.82, 2.83, 2.83, 2.83, 2.84, 2.89]}, "next_atom_beyond_those_A": 4.0, "Voronoi_volume_A3": 15.6, "from_the_nearest_Al_site_A": 0.05}, "Al_atom_farthest_off_a_site": {"height_A": 0.52, "neighbours_A": {"Al": [2.54, 2.54, 2.56, 2.59, 2.61, 2.65, 2.67, 2.73]}, "next_atom_beyond_those_A": 3.4, "Voronoi_volume_A3": 15.3, "from_the_nearest_Al_site_A": 2.25}, "Ti_to_that_A": 4.66, "host_atoms_well_off_their_sites": 1, "over_the_lowest_form_eV": {"r²SCAN": 0.07}}, {"form": "D", "Ti": {"height_A": 0.51, "neighbours_A": {"Al": [2.67, 2.71, 2.73, 2.74, 2.75, 2.76, 2.77, 2.77, 2.8, 2.83, 2.86]}, "next_atom_beyond_those_A": 3.83, "Voronoi_volume_A3": 15.7, "from_the_nearest_Al_site_A": 0.13}, "Al_atom_farthest_off_a_site": {"height_A": 0.52, "neighbours_A": {"Al": [2.53, 2.53, 2.55, 2.61, 2.61, 2.63, 2.73], "Ti": [2.67]}, "next_atom_beyond_those_A": 3.46, "Voronoi_volume_A3": 15.4, "from_the_nearest_Al_site_A": 2.23}, "Ti_to_that_A": 2.67, "host_atoms_well_off_their_sites": 1, "over_the_lowest_form_eV": {"r²SCAN": 0.34}}, {"form": "E", "Ti": {"height_A": 1.42, "neighbours_A": {"Al": [2.64, 2.73, 2.75, 2.76, 2.77, 2.79, 2.81, 2.81, 2.81, 2.88, 2.94]}, "next_atom_beyond_those_A": 3.82, "Voronoi_volume_A3": 16.4, "from_the_nearest_Al_site_A": 0.18}, "Al_atom_farthest_off_a_site": {"height_A": 0.57, "neighbours_A": {"Al": [2.52, 2.53, 2.56, 2.59, 2.65, 2.65, 2.73], "Ti": [2.64]}, "next_atom_beyond_those_A": 3.28, "Voronoi_volume_A3": 15.2, "from_the_nearest_Al_site_A": 2.22}, "Ti_to_that_A": 2.64, "host_atoms_well_off_their_sites": 1, "over_the_lowest_form_eV": {"r²SCAN": 0.48}}, {"form": "F", "Ti": {"height_A": 1.45, "neighbours_A": {"Al": [2.61, 2.71, 2.75, 2.75, 2.78, 2.78, 2.79, 2.8, 2.91, 3.21, 3.25]}, "next_atom_beyond_those_A": 3.81, "Voronoi_volume_A3": 17.1, "from_the_nearest_Al_site_A": 1.58}, "host_atoms_well_off_their_sites": 5, "over_the_lowest_form_eV": {"r²SCAN": 1.13}}], "lowest_form_over_the_lowest_state_of_Ti_here_eV": {"r²SCAN": 0.55, "PBEsol": 0.45, "RPBE": 0.41}, "main_hops": [{"hop": 1, "between_forms": ["E", "F"], "atoms_that_move_A": [["Al", 1.59], ["Ti", 1.55], ["Al", 1.13], ["Al", 0.87], ["Al", 0.87], ["Al", 0.87]], "Ti_at_the_top": {"height_A": 1.46, "neighbours_A": {"Al": [2.64, 2.67, 2.68, 2.7, 2.71, 2.75, 2.89, 2.9, 2.93, 3.03]}, "next_atom_beyond_those_A": 3.36, "Voronoi_volume_A3": 16.7}, "top_over_its_two_ends_eV": {"r²SCAN": [0.7, 0.05]}, "top_over_the_lowest_form_eV": {"r²SCAN": 1.18}}, {"hop": 2, "between_forms": ["D", "B"], "atoms_that_move_A": [["Ti", 2.72], ["Al", 2.61], ["Al", 2.51]], "Ti_at_the_top": {"height_A": 0.52, "neighbours_A": {"Al": [2.69, 2.69, 2.69, 2.69, 2.83, 2.88, 2.89, 2.96, 3.04, 3.05]}, "next_atom_beyond_those_A": 3.54, "Voronoi_volume_A3": 17.6}, "top_over_its_two_ends_eV": {"r²SCAN": [1.42, 1.7]}, "top_over_the_lowest_form_eV": {"r²SCAN": 1.76}}, {"hop": 3, "between_forms": ["D", "one that isn't listed"], "atoms_that_move_A": [["Ti", 2.85], ["Al", 2.6]], "Ti_at_the_top": {"height_A": 0.49, "neighbours_A": {"Al": [2.57, 2.58, 2.61, 2.61, 2.67, 2.69, 2.71, 2.72]}, "next_atom_beyond_those_A": 3.31, "Voronoi_volume_A3": 16.5}, "top_over_the_lowest_form_eV": {"r²SCAN": 1.76}}], "lowest_route_along_[1-10]": {"hops_in_a_repeat": 3, "repeat_A": {"[1-10]": 2.82, "[11-3]": 0.0}, "highest_hop": 1, "migration_barrier_eV": {"r²SCAN": 1.18, "PBEsol": 0.94, "RPBE": 0.9}}, "lowest_route_along_[11-3]": {"hops_in_a_repeat": 10, "repeat_A": {"[1-10]": 0.0, "[11-3]": 13.25}, "highest_hop": 3, "migration_barrier_eV": {"r²SCAN": 1.76, "PBEsol": 1.62, "RPBE": 1.5}}}], "result": {"in the perfect crystal": {"carried_in_r²SCAN_by": "Ti in place of Al, with one Al vacancy", "activation_energy_eV": {"r²SCAN": 2.32, "PBEsol": 2.26, "RPBE": 2.06}}, "along [1-10]": {"carried_in_r²SCAN_by": "Ti in place of Al, with one Al vacancy", "activation_energy_eV": {"r²SCAN": 1.71, "PBEsol": 1.39, "RPBE": 1.31}}, "along [11-3]": {"carried_in_r²SCAN_by": "Ti in place of Al, with one Al vacancy", "activation_energy_eV": {"r²SCAN": 2.13, "PBEsol": 2.07, "RPBE": 1.9}}, "segregation_energy_eV_negative_if_bound": {"r²SCAN": -0.1, "PBEsol": -0.04, "RPBE": -0.03}, "easiest_top_over_the_lowest_state_in_the_perfect_crystal_eV": {"r²SCAN": 1.61, "PBEsol": 1.35, "RPBE": 1.28}, "easiest_direction_less_the_perfect_crystal_eV": {"r²SCAN": -0.62, "PBEsol": -0.87, "RPBE": -0.74}, "agreement": "The methods agree on the sign. In r²SCAN, PBEsol and RPBE the activation energy is lower along the boundary. They span 0.25 eV, or 29% of the largest.", "with_the_segregation_energy_counted": {"about": "That difference plus the segregation energy is the change in the activation energy of the flux of Ti, while it's dilute and in equilibrium with the perfect crystal. A strongly bound one soon fills its sites, and then gains less.", "easiest_direction_less_the_perfect_crystal_eV": {"r²SCAN": -0.72, "PBEsol": -0.92, "RPBE": -0.78}, "agreement": "The methods agree on the sign. In r²SCAN, PBEsol and RPBE that flux has a lower activation energy along the boundary. They span 0.20 eV, or 22% of the largest."}, "log10_rates": {"about": "The common logarithm of (kT/h) exp(−E/kT), per second, with that activation energy as E. The prefactor is assumed, and entropies and correlation are left out, so it may be off by a few powers of ten.", "at_100_C": {"easiest direction": {"r²SCAN": -10.2, "PBEsol": -5.9, "RPBE": -4.8, "spread": 5.4}, "perfect crystal": {"r²SCAN": -18.4, "PBEsol": -17.6, "RPBE": -14.9, "spread": 3.5}}, "at_400_C": {"easiest direction": {"r²SCAN": 0.3, "PBEsol": 2.7, "RPBE": 3.3, "spread": 3.0}, "perfect crystal": {"r²SCAN": -4.2, "PBEsol": -3.8, "RPBE": -2.3, "spread": 1.9}}}}, "structures": {"of": "Ti in place of Al, with one Al vacancy, at the boundary, relaxed in r²SCAN", "cell_A": [[8.4739, 0.0, 0.0], [0.0, 13.2488, 0.0], [0.0, 0.0, 29.6866]], "boundary_at_z_A": 14.84, "symbols": "Al Al Al Al Al Al Al Al Al Al Al Al Al Al Al Al Al Al Al Al Al Al Al Al Al Al Al Al Al Al Al Al Al Al Al Al Al Al Al Al Al Al Al Al Al Al Al Al Al Al Al Al Al Al Al Al Al Al Al Al Al Al Al Al Al Al Al Al Al Al Al Al Al Al Al Al Al Al Al Al Al Al Al Al Al Al Al Al Al Al Al Al Al Al Al Al Al Al Al Al Al Al Al Al Al Al Al Al Al Al Al Al Al Al Al Al Al Al Al Al Al Al Al Al Al Al Al Al Al Al Al Al Al Al Al Al Al Al Al Al Al Al Al Al Al Al Al Al Al Al Al Al Al Al Al Al Al Al Al Al Al Al Al Al Al Al Al Al Al Al Al Al Al Al Al Al Al Al Al Al Al Al Al Al Al Al Al Al Al Al Al Al Al Al Al Al Al Al Al Al Al Al Ti", "lowest_form_A": [[0.71, 9.9, 0.59], [2.12, 12.33, 0.63], [0.71, 1.39, 1.27], [2.12, 3.9, 1.68], [0.71, 6.35, 1.85], [0.71, 12.97, 27.83], [2.12, 10.52, 28.0], [0.71, 8.01, 28.41], [2.12, 5.7, 29.05], [0.71, 3.28, 29.09], [3.53, 9.9, 0.59], [4.94, 12.33, 0.63], [3.53, 1.39, 1.27], [4.94, 3.9, 1.68], [3.53, 6.35, 1.85], [3.53, 12.97, 27.83], [4.94, 10.52, 28.0], [3.53, 8.01, 28.41], [4.94, 5.7, 29.05], [3.53, 3.28, 29.09], [6.36, 9.9, 0.59], [7.77, 12.33, 0.63], [6.36, 1.39, 1.27], [7.77, 3.9, 1.68], [6.36, 6.35, 1.85], [6.36, 12.97, 27.83], [7.77, 10.52, 28.0], [6.36, 8.01, 28.41], [7.77, 5.7, 29.05], [6.36, 3.28, 29.09], [2.13, 8.67, 2.57], [0.71, 11.18, 2.97], [2.12, 0.28, 3.4], [0.71, 2.7, 3.81], [2.13, 5.14, 4.18], [0.72, 7.5, 4.66], [2.13, 9.93, 5.09], [0.72, 12.34, 5.56], [2.13, 1.5, 5.95], [0.72, 3.91, 6.36], [2.13, 6.31, 6.79], [0.73, 8.71, 7.23], [2.14, 11.12, 7.67], [0.73, 0.29, 8.1], [2.14, 2.68, 8.54], [0.73, 5.09, 8.94], [2.14, 7.49, 9.36], [0.74, 9.91, 9.81], [2.15, 12.37, 10.22], [0.74, 1.49, 10.73], [2.15, 3.91, 11.09], [0.76, 6.29, 11.58], [2.15, 8.64, 11.92], [0.75, 11.21, 12.3], [2.17, 0.27, 13.01], [0.77, 2.71, 13.24], [2.16, 5.14, 13.8], [2.15, 9.92, 14.25], [0.77, 0.9, 15.46], [2.16, 11.81, 16.08], [0.75, 9.28, 16.5], [2.17, 6.82, 16.59], [0.78, 4.49, 17.34], [2.16, 2.08, 17.64], [0.75, 12.93, 18.2], [2.15, 10.5, 18.62], [0.73, 8.07, 18.98], [2.14, 5.72, 19.44], [0.74, 3.28, 19.87], [2.14, 0.9, 20.32], [0.73, 11.71, 20.75], [2.14, 9.3, 21.16], [0.72, 6.91, 21.58], [2.14, 4.49, 22.0], [0.73, 2.09, 22.47], [2.14, 12.92, 22.89], [0.72, 10.53, 23.33], [2.13, 8.12, 23.74], [0.72, 5.71, 24.13], [2.12, 3.3, 24.6], [0.72, 0.87, 25.02], [2.13, 11.76, 25.51], [0.71, 9.32, 25.87], [2.12, 6.9, 26.28], [0.71, 4.56, 26.72], [2.12, 2.04, 27.12], [4.95, 8.67, 2.58], [3.53, 11.18, 2.97], [4.94, 0.28, 3.4], [3.54, 2.7, 3.81], [4.95, 5.14, 4.17], [3.54, 7.5, 4.66], [4.95, 9.93, 5.1], [3.54, 12.34, 5.55], [4.96, 1.51, 5.95], [3.54, 3.91, 6.36], [4.96, 6.3, 6.79], [3.55, 8.72, 7.22], [4.96, 11.12, 7.68], [3.55, 0.29, 8.1], [4.97, 2.68, 8.52], [3.56, 5.09, 8.92], [4.97, 7.49, 9.32], [3.56, 9.91, 9.79], [4.97, 12.35, 10.22], [3.56, 1.47, 10.74], [4.96, 3.88, 11.07], [3.56, 6.28, 11.49], [4.98, 8.64, 11.88], [3.56, 11.15, 12.29], [4.99, 0.22, 13.0], [3.54, 2.72, 13.26], [4.98, 5.19, 13.59], [3.57, 7.51, 14.18], [4.99, 9.93, 14.26], [5.0, 3.28, 15.43], [3.56, 0.92, 15.46], [4.97, 11.85, 16.1], [3.58, 9.33, 16.52], [4.98, 6.86, 16.67], [3.54, 4.52, 17.32], [4.98, 2.02, 17.79], [3.56, 12.93, 18.21], [4.97, 10.52, 18.64], [3.55, 8.07, 18.97], [4.96, 5.71, 19.44], [3.55, 3.28, 19.86], [4.97, 0.88, 20.36], [3.55, 11.72, 20.76], [4.96, 9.3, 21.16], [3.55, 6.91, 21.58], [4.96, 4.5, 22.0], [3.55, 2.09, 22.47], [4.96, 12.92, 22.9], [3.54, 10.53, 23.33], [4.95, 8.12, 23.73], [3.54, 5.71, 24.13], [4.95, 3.3, 24.6], [3.54, 0.87, 25.02], [4.96, 11.76, 25.51], [3.54, 9.32, 25.87], [4.94, 6.9, 26.28], [3.54, 4.56, 26.71], [4.95, 2.04, 27.11], [7.78, 8.67, 2.57], [6.36, 11.18, 2.97], [7.77, 0.28, 3.4], [6.36, 2.7, 3.82], [7.78, 5.14, 4.17], [6.37, 7.5, 4.66], [7.78, 9.93, 5.09], [6.37, 12.34, 5.55], [7.78, 1.5, 5.95], [6.37, 3.91, 6.35], [7.79, 6.31, 6.79], [6.38, 8.72, 7.22], [7.79, 11.12, 7.67], [6.37, 0.29, 8.09], [7.8, 2.68, 8.53], [6.38, 5.08, 8.92], [7.8, 7.49, 9.36], [6.39, 9.91, 9.79], [7.8, 12.36, 10.22], [6.38, 1.46, 10.69], [7.81, 3.91, 11.09], [6.38, 6.28, 11.46], [7.82, 8.63, 11.93], [6.4, 11.15, 12.29], [7.81, 0.26, 12.99], [6.39, 2.69, 13.16], [7.81, 5.21, 13.66], [6.41, 7.51, 14.2], [7.82, 9.92, 14.25], [7.8, 3.24, 15.44], [6.4, 0.86, 15.46], [7.82, 11.83, 16.08], [6.38, 9.33, 16.53], [7.8, 6.82, 16.6], [6.39, 4.54, 17.37], [7.8, 2.01, 17.8], [6.39, 12.92, 18.22], [7.8, 10.51, 18.61], [6.38, 8.07, 18.98], [7.81, 5.71, 19.43], [6.38, 3.29, 19.89], [7.79, 0.88, 20.36], [6.38, 11.71, 20.76], [7.79, 9.3, 21.16], [6.37, 6.91, 21.58], [7.78, 4.5, 22.0], [6.38, 2.09, 22.47], [7.79, 12.92, 22.9], [6.36, 10.53, 23.33], [7.78, 8.12, 23.74], [6.36, 5.71, 24.13], [7.78, 3.31, 24.59], [6.37, 0.87, 25.03], [7.78, 11.76, 25.52], [6.36, 9.32, 25.87], [7.77, 6.91, 26.28], [6.36, 4.55, 26.71], [7.77, 2.04, 27.11], [0.76, 7.52, 14.21]], "top_of_the_easiest_route_A": [[0.71, 9.9, 0.59], [2.12, 12.33, 0.63], [0.71, 1.39, 1.27], [2.12, 3.9, 1.68], [0.71, 6.35, 1.85], [0.71, 12.97, 27.83], [2.12, 10.52, 28.0], [0.71, 8.01, 28.41], [2.12, 5.7, 29.05], [0.71, 3.28, 29.09], [3.53, 9.9, 0.59], [4.94, 12.33, 0.63], [3.53, 1.39, 1.27], [4.94, 3.9, 1.68], [3.53, 6.35, 1.85], [3.53, 12.97, 27.83], [4.94, 10.52, 28.0], [3.53, 8.01, 28.41], [4.94, 5.7, 29.05], [3.53, 3.28, 29.09], [6.36, 9.9, 0.59], [7.77, 12.33, 0.63], [6.36, 1.39, 1.27], [7.77, 3.9, 1.68], [6.36, 6.35, 1.85], [6.36, 12.97, 27.83], [7.77, 10.52, 28.0], [6.36, 8.01, 28.41], [7.77, 5.7, 29.05], [6.36, 3.28, 29.09], [2.12, 8.67, 2.57], [0.7, 11.18, 2.97], [2.11, 0.29, 3.4], [0.7, 2.7, 3.82], [2.11, 5.13, 4.18], [0.7, 7.49, 4.67], [2.1, 9.92, 5.08], [0.69, 12.34, 5.54], [2.1, 1.51, 5.94], [0.69, 3.92, 6.37], [2.11, 6.3, 6.8], [0.69, 8.73, 7.23], [2.1, 11.12, 7.64], [0.67, 0.31, 8.07], [2.1, 2.69, 8.54], [0.7, 5.09, 8.96], [2.1, 7.52, 9.35], [0.71, 9.96, 9.82], [2.04, 12.37, 10.16], [0.66, 1.42, 10.73], [2.1, 3.89, 11.1], [0.68, 6.34, 11.49], [2.16, 8.7, 11.92], [2.13, 0.04, 13.23], [0.75, 2.56, 13.2], [2.07, 5.26, 13.62], [0.63, 7.66, 14.18], [2.22, 3.36, 15.44], [0.86, 0.97, 15.58], [2.37, 11.78, 15.94], [0.68, 9.34, 16.36], [2.14, 6.8, 16.62], [0.77, 4.54, 17.43], [2.22, 2.06, 17.82], [0.83, 12.91, 18.14], [2.19, 10.51, 18.58], [0.78, 8.09, 18.92], [2.19, 5.73, 19.49], [0.79, 3.28, 19.92], [2.2, 0.86, 20.34], [0.78, 11.7, 20.72], [2.18, 9.31, 21.14], [0.76, 6.92, 21.59], [2.17, 4.5, 22.03], [0.76, 2.08, 22.48], [2.17, 12.91, 22.89], [0.75, 10.53, 23.32], [2.16, 8.13, 23.74], [0.74, 5.71, 24.14], [2.15, 3.3, 24.6], [0.74, 0.86, 25.03], [2.15, 11.76, 25.52], [0.73, 9.32, 25.87], [2.13, 6.91, 26.29], [0.72, 4.55, 26.72], [2.13, 2.04, 27.12], [4.94, 8.67, 2.57], [3.52, 11.18, 2.97], [4.93, 0.28, 3.39], [3.52, 2.7, 3.81], [4.94, 5.14, 4.17], [3.52, 7.49, 4.66], [4.93, 9.92, 5.08], [3.52, 12.34, 5.54], [4.93, 1.51, 5.94], [3.52, 3.91, 6.37], [4.93, 6.3, 6.8], [3.52, 8.71, 7.2], [4.93, 11.12, 7.65], [3.5, 0.3, 8.07], [4.93, 2.68, 8.54], [3.52, 5.09, 8.96], [4.95, 7.5, 9.34], [3.53, 9.89, 9.73], [4.88, 12.37, 10.16], [3.48, 1.44, 10.72], [4.94, 3.89, 11.08], [3.51, 6.32, 11.49], [4.98, 8.67, 11.93], [3.37, 11.18, 12.12], [4.97, 0.24, 13.03], [3.55, 2.64, 13.19], [4.9, 5.18, 13.57], [3.43, 7.58, 14.2], [4.4, 10.1, 14.21], [5.04, 3.31, 15.44], [3.69, 0.91, 15.52], [5.22, 11.8, 16.05], [3.45, 9.24, 16.5], [4.95, 6.81, 16.7], [3.61, 4.53, 17.43], [5.04, 2.04, 17.82], [3.65, 12.91, 18.15], [5.01, 10.52, 18.61], [3.6, 8.07, 19.0], [5.02, 5.71, 19.5], [3.61, 3.28, 19.93], [5.03, 0.86, 20.35], [3.6, 11.71, 20.74], [5.01, 9.31, 21.17], [3.59, 6.92, 21.61], [5.0, 4.5, 22.04], [3.59, 2.08, 22.48], [5.0, 12.91, 22.89], [3.57, 10.53, 23.33], [4.98, 8.13, 23.74], [3.57, 5.71, 24.15], [4.97, 3.3, 24.6], [3.56, 0.86, 25.03], [4.98, 11.76, 25.51], [3.55, 9.32, 25.88], [4.96, 6.91, 26.29], [3.55, 4.55, 26.72], [4.96, 2.04, 27.12], [7.77, 8.67, 2.57], [6.34, 11.18, 2.97], [7.76, 0.29, 3.4], [6.35, 2.7, 3.81], [7.76, 5.14, 4.17], [6.35, 7.49, 4.66], [7.75, 9.93, 5.09], [6.34, 12.34, 5.54], [7.75, 1.51, 5.94], [6.34, 3.92, 6.37], [7.76, 6.3, 6.8], [6.35, 8.71, 7.2], [7.75, 11.13, 7.67], [6.35, 0.29, 8.1], [7.76, 2.68, 8.54], [6.35, 5.09, 8.96], [7.76, 7.52, 9.35], [6.36, 9.92, 9.78], [7.75, 12.32, 10.28], [6.32, 1.44, 10.71], [7.77, 3.88, 11.1], [6.36, 6.34, 11.5], [7.84, 8.81, 11.96], [6.17, 11.18, 12.22], [7.86, -0.07, 13.14], [6.42, 2.63, 13.18], [7.75, 5.25, 13.62], [6.22, 7.46, 14.26], [7.19, 9.95, 14.28], [7.87, 3.34, 15.43], [6.51, 0.91, 15.49], [8.05, 11.84, 15.89], [6.26, 9.21, 16.58], [7.81, 6.84, 16.67], [6.43, 4.53, 17.42], [7.86, 2.05, 17.82], [6.49, 12.92, 18.18], [7.85, 10.51, 18.53], [6.43, 8.06, 19.02], [7.85, 5.72, 19.49], [6.44, 3.28, 19.93], [7.85, 0.86, 20.36], [6.43, 11.7, 20.74], [7.84, 9.31, 21.14], [6.42, 6.92, 21.61], [7.82, 4.5, 22.03], [6.41, 2.08, 22.48], [7.82, 12.91, 22.9], [6.4, 10.53, 23.32], [7.81, 8.13, 23.74], [6.39, 5.71, 24.15], [7.8, 3.3, 24.6], [6.39, 0.86, 25.02], [7.8, 11.76, 25.52], [6.38, 9.32, 25.87], [7.78, 6.9, 26.29], [6.37, 4.55, 26.72], [7.78, 2.04, 27.12], [1.31, 10.44, 13.85]]}, "notes_on_the_results": {"doubts": ["For Ti as an interstitial, or on a site beside an interstitial Al atom, at the boundary: its highest hop along [1-10] moves 6 atoms at once, by 6.9 Å in all, in a cell only 8.5 Å wide, so its barrier may depend on that width."]}, "run_times": ["search for forms and paths on the learned potential PET-MAD, 21 runs (107 to 205 atoms): 2 to 4,592 s each on 8 vCPUs (AMD EPYC, Intel Xeon).", "search for forms and paths on the learned potential PET-MAD, 2 runs (203 to 205 atoms): 3,037 to 9,118 s each on 16 vCPUs (Intel Xeon).", "force constants on the learned potential PET-MAD, from which DFT's optimiser starts, 17 runs (203 to 205 atoms): 64 to 574 s each on 8 vCPUs (AMD EPYC, Intel Xeon).", "r²SCAN relaxations of forms, paths and saddles in the DFT code, 20 runs (203 to 205 atoms): 10 to 89 s each on one H100.", "r²SCAN single point, with a search for lower electronic states, in the DFT code, 28 runs (107 to 256 atoms): 18 to 47 s each on one H100.", "PBEsol stresses of the perfect crystal, for its lattice, in the DFT code (1 atoms): 4 s on 16 vCPUs (AMD EPYC).", "PBEsol single point, with a search for lower electronic states, in the DFT code, 15 runs (107 to 205 atoms): 10 to 34 s each on one H100.", "RPBE stresses of the perfect crystal, for its lattice, in the DFT code (1 atoms): 4 s on 16 vCPUs (AMD EPYC).", "RPBE single point, with a search for lower electronic states, in the DFT code, 15 runs (107 to 205 atoms): 11 to 27 s each on one H100.", "r²SCAN single point, with a search for lower electronic states, in the DFT code (204 atoms): 244 s on 16 vCPUs (AMD EPYC).", "r²SCAN relaxations of forms, paths and saddles in the DFT code, 5 runs (107 to 108 atoms): 82 to 224 s each on 8 vCPUs (AMD EPYC, Intel Xeon).", "PBEsol single point, with a search for lower electronic states, in the DFT code (108 atoms): 85 s on 16 vCPUs (Intel Xeon).", "RPBE single point, with a search for lower electronic states, in the DFT code (108 atoms): 46 s on 16 vCPUs (AMD EPYC).", "r²SCAN single point, with a search for lower electronic states, in the DFT code (108 atoms): 119 s on 8 vCPUs (AMD EPYC).", "r²SCAN relaxation, 2 runs (108 to 256 atoms): 21 to 147 s each on 8 vCPUs (AMD EPYC, Intel Xeon)."]}